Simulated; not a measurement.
{"formula": "Cs2Cr2O7", "space_group": "C2/c", "property": "effective masses", "method": {"name": "r²SCAN without spin–orbit coupling or phonons, as the bare bands' conductivity masses, averaged over each edge's carriers at 300 K", "program": "The DFT code and BoltzTraP2 26.3.1"}, "notes": ["A carrier's mass is the harmonic mean over directions.", "The distance to the next band is the least at one k-point, among the states within 0.1 eV of the edge.", "A density-of-states mass gives the effective density of states at 300 K, and can lie under the conductivity mass where a band isn't parabolic.", "Values are capped at 50 mₑ. A heavier mass is only rough, and the interpolation's noise can make it far too light.", "Coordinates of k are in the reciprocal axes of the conventional cell.", "The remaining notes are on the crystal's structure and ground state.", "In a chromate or an alkali metal's vanadate, the gap in r²SCAN can be too wide, as four were by 15 to 23% in our tests."], "caution": "Some of these results are doubtful; see the notes after them.", "structure": {"cell": {"a": 13.818, "b": 7.901, "c": 8.075, "beta": 91.06}, "sites": [["Cs", "8f", 0.1453, 0.1469, 0.3397], ["Cr", "8f", 0.0983, 0.3301, 0.8486], ["O", "4e", 0, 0.5636, 0.25], ["O", "8f", 0.0584, 0.2063, 0.9905], ["O", "8f", 0.1519, 0.2161, 0.7125], ["O", "8f", 0.1727, 0.467, 0.9242]], "relaxed_in": "r²SCAN", "starting_structure": "a guess, made by putting other elements into another crystal's structure, and relaxing or resizing it with learned potentials"}, "values": {"electron_mass_mₑ": 18, "electron_masses_by_direction_mₑ": {"along a": 16, "along c": 19, "along b": 21}, "electron_density_of_states_mass_mₑ": 16, "effective_density_of_conduction_states_at_300_K_per_cm3": 1.6e+21, "conduction_bottom_at": "Γ", "distance_to_the_next_conduction_band_eV": 0.0, "hole_mass_mₑ": 39, "hole_masses_by_direction_mₑ": {"along c": 26, "along b": 36, "along a": "over 50"}, "hole_density_of_states_mass_mₑ": 24, "effective_density_of_valence_states_at_300_K_per_cm3": 2.9e+21, "valence_top_at": "near k = (0.37, 0.44, 0.2)", "distance_to_the_next_valence_band_eV": 0.0}, "ground_state": {"method": "r²SCAN", "program": "dft", "energy_above_hull_meV_per_atom": 0, "magnetic_order": "none"}, "notes_on_the_results": {"notes": ["Holes, whose edge lies at a point near k = (0.37, 0.44, 0.2): 25.5 mₑ along c, 36.1 along b and 99 along a, with a harmonic mean of 38.9. Their density-of-states mass, with all bands and valleys, is 23.9 mₑ. At the edge's own wavevector, the next band lies 0.06 eV lower. Among the states within 0.1 eV of the edge, that vertical distance falls to zero."], "on_the_method": {"known_error": "We have no test on bands as narrow as its electrons' and holes', whose masses depend strongly on the functional, and whose real carriers often hop as small polarons."}}, "run_times": {"this_property": ["r²SCAN single point with band energies, 4 runs (22 atoms, 3×3×3 k-mesh): from 6 s (bands at 37 k-points) to 48 s (bands at 320 k-points) on 16 vCPUs, summing to 2.1 min.", "r²SCAN single point with band energies, 2 runs (22 atoms, 3×3×3 k-mesh): 13 s (bands at 5 k-points) and 15 s (bands at 1 k-point) on 4 vCPUs (Intel Xeon).", "BoltzTraP2, band interpolation and Boltzmann transport (22 atoms, 15 bands, 229 irreducible k-points): 8 s on 4 vCPUs (AMD EPYC).", "Together these used 37 vCPU-minutes."]}}